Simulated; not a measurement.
{"material": "F-43m GaP(100) on Pnma BaCO₃(101)", "family": "junctions of semiconductors and insulators", "design": {"substrate": "BaCO3", "film": "GaP", "fit": 1}, "method": "One abrupt interface between two stoichiometric slabs in vacuum, at 0 K, with the film strained to the substrate. Indices are on the axes of each space group's standard setting. Each crystal was relaxed beforehand in r²SCAN+rVV10 in VASP. The learned potential PET-MAD ranked its faces and endings, and with D3 chose the arrangement, and but for magnetic metals and some other magnets set the film's thinning and inner displacements and each slab's far face, which DFT holds as they are. r²SCAN+rVV10 in our DFT code (PAW, 480 eV, dipole correction) relaxed up to 6 Å on each side of the interface, and the same atoms of each slab alone, for up to three pairs of endings. The values are those of the pair with the highest work of separation less the cost of its two cuts, which is the potential's less what the bare slabs gain in DFT. Band edges are those of the unstrained bulk crystals in HSE06, plus any spin–orbit shift from r²SCAN in VASP, lined up by the atoms' potentials in each slab's middle, and followed to the interface along any field there.", "check_against_measurements": {"summary": "The valence offsets were compared with published measurements on 103 pairs, whatever face was measured, and the conduction offsets on 40, many of them derived from measured gaps. They were 0.91 and 0.93 eV off (root mean square). Half of the valence offsets were within 0.38 eV, but 19 missed by over 1 eV, and the worst by 3.9 eV. Sorted afterwards, those with a face that is said to be made neutral by a partly filled plane, or with a warning of a field, did no better than predicting no change, and those with a gap of over 6 eV were about 1.2 eV off. The work and the dipole are unchecked. About a fifth of the library was added after this comparison: most of its magnets, ordered alloys and semimetals, every crystal of over 24 atoms, and those with Pr, Nd or a noble gas.", "properties": {"valence offset": {"bar": "missed, with a mean error in a change of 0.92 eV, against a bar of 0.35 and 1.76 for predicting no change", "least_change_taken_as_resolved": "0.95 eV"}, "conduction offset": {"bar": "missed, with a mean error in a change of 0.70 eV, against a bar of 0.35 and 1.42 for predicting no change", "least_change_taken_as_resolved": "0.95 eV"}}}, "known_limit": "Our DFT code often warns that a k-mesh, which is shifted off Γ, lacks the crystal's symmetry. For 107 bulk crystals with that warning, the HSE06 gaps were within 0.1 eV of VASP's. Its effect on the slabs is untested.", "warnings": ["Nothing tests how far the two crystals would react in time, or whether this interface could be grown. Other faces, endings or oxygen contents can give very different values."], "caution": "Some of these results are doubtful; see the notes after them.", "substrate": {"formula": "BaCO3", "space_group": "Pnma", "lattice_lengths_A": [6.271, 5.323, 8.919], "face": "(101)", "cells_in_the_ending": 1, "outer_planes_before_relaxing": "O₂, BaC at 0.3 Å, O₃ at 0.9 Å, BaC at 1.2 Å", "on_the_relaxed_bare_face": "each element's outermost atom lies at a depth of 0.0 Å for O, 0.3 Å for C and 0.4 Å for Ba", "hse06_gap_eV": 6.26, "r2scan_rvv10_gap_without_spin_orbit_coupling_eV": 4.91, "spin_orbit_coupling_included": true, "bare_ionisation_energy_eV": 6.38, "bare_electron_affinity_eV": 0.12}, "film": {"formula": "GaP", "space_group": "F-43m", "lattice_lengths_A": [5.434, 5.434, 5.434], "face": "(100)", "cells_in_the_ending": 2, "outer_planes_before_relaxing": "Ga, P₂ at 1.4 Å, Ga₂ at 2.7 Å", "on_the_relaxed_bare_face": "each element's outermost atom lies at a depth of 0.0 Å for Ga and 0.2 Å for P", "note": "The lattice lengths are the unstrained crystal's, and the bare levels the strained film's.", "hse06_gap_eV": 2.21, "r2scan_rvv10_gap_without_spin_orbit_coupling_eV": 1.79, "spin_orbit_coupling_included": true, "bare_ionisation_energy_eV": 5.24, "bare_electron_affinity_eV": 3.03}, "fit": "4 cells of GaP(100) on 1 of BaCO₃(101), with [010] along [010], in 58.0 Å² and 136 atoms; the film is strained by +0.3% and −2.1% in the plane and +0.9% along its normal", "values": {"valence_offset_eV": 3.39, "conduction_offset_eV": -0.67, "work_of_separation_J_per_m2": 0.72, "shortest_distance_across_A": 1.99, "interface_dipole_eV": 2.25, "alignment": "straddling (type I), with the lower conduction edge in GaP and the higher valence edge in GaP"}, "standard_errors": {}, "definitions": {"valence_offset_eV": "The film's valence edge less the substrate's.", "conduction_offset_eV": "The film's conduction edge less the substrate's.", "work_of_separation_J_per_m2": "The energy to part the interface into two relaxed slabs, with the film still strained.", "shortest_distance_across_A": "The shortest distance between an atom of the substrate and one of the film.", "interface_dipole_eV": "How far joining raises the film's levels against the substrate's, from where a common vacuum level puts them."}, "search": ["the learned potential PET-MAD, with D3's dispersion, relaxed 32 placings of 2 pairs of endings, and has a work of separation of 0.78 J/m² for this one", "BaCO₃ ends, before relaxing and in one cell of its face, in O₂, BaC at 0.3 Å, O₃ at 0.9 Å, BaC at 1.2 Å", "GaP(100) is made neutral by a partly filled outer plane, and ends, before relaxing and in 2 cells of its face, in Ga, P₂ at 1.4 Å, Ga₂ at 2.7 Å"], "other_endings": ["in the same DFT with GaP ending in P, Ga₂ at 1.4 Å, P₂ at 2.7 Å, which ranks 0.91 J/m² behind: valence offset +2.27 eV, conduction offset −1.78 eV, dipole +1.71 eV and work of separation 0.17 J/m², with a bare ionisation energy of 5.82 eV for GaP and P–O nearest across (its joined cell's furthest atom, of P, moved 0.88 Å; less sure, for states deep in a bare slab's gap and a rearranged bare slab)"], "bonding": "shortest distance across 1.99 Å (Ga–O, the film's atom first); contacts within 1.17 times their covalent radii and 0.7 Å of both atoms' shortest: Ga–O 3.4 per nm² at 1.99–2.04 Å, P–Ba 5.2 per nm² at 3.14–3.43 Å", "structure": {"cell_A": [[5.323, 0.0, 0.0], [0.0, 10.903, 0.0], [0.0, 0.0, 51.84]], "symbols": "O O Ba C O O O Ba C O O C Ba O O O C Ba O O O O Ba C O O O Ba C O O C Ba O O O C Ba O O O O Ba C O O O Ba C O O C Ba O O O C Ba O O O O Ba C O O O Ba C O O C Ba O O O C Ba O O Ga P P Ga Ga P P Ga Ga P P Ga Ga P P Ga Ga P P Ga Ga P P Ga Ga P P Ga Ga P P Ga Ga P P Ga Ga P P Ga Ga P P Ga Ga P P Ga Ga P P Ga Ga P P Ga", "substrate_atoms": 80, "positions_from_the_learned_potential_A": [[5.11, 10.7, 6.69], [2.86, 10.71, 6.68], [1.32, 2.09, 7.04], [3.98, 0.34, 6.98], [0.21, 4.52, 7.49], [2.44, 4.51, 7.51], [3.98, 1.5, 7.59], [1.33, 8.83, 7.78], [1.33, 5.09, 7.77], [1.33, 6.25, 8.37], [3.99, 8.29, 8.63], [3.99, 9.29, 9.43], [3.99, 5.66, 9.39], [1.33, 2.11, 9.66], [5.1, 9.82, 9.81], [2.87, 9.82, 9.81], [1.33, 3.22, 10.34], [3.99, 1.45, 10.37], [0.21, 3.75, 10.69], [2.45, 3.74, 10.7], [5.11, 7.01, 11.71], [2.87, 7.01, 11.71], [1.33, 9.32, 12.03], [3.99, 7.54, 12.08], [0.21, 0.95, 12.58], [2.45, 0.95, 12.58], [3.99, 8.63, 12.79], [1.33, 5.1, 12.9], [1.33, 1.48, 12.95], [1.33, 2.51, 13.73], [3.99, 4.62, 13.8], [3.99, 5.65, 14.59], [3.99, 2.04, 14.64], [1.33, 9.41, 14.75], [5.11, 6.18, 14.96], [2.87, 6.18, 14.96], [1.33, 10.49, 15.45], [3.99, 8.71, 15.5], [0.21, 0.12, 15.83], [2.45, 0.12, 15.83], [5.11, 3.4, 16.84], [2.87, 3.4, 16.84], [1.33, 5.72, 17.16], [3.99, 3.93, 17.21], [0.21, 8.25, 17.71], [2.45, 8.25, 17.71], [3.99, 5.02, 17.92], [1.33, 1.49, 18.03], [1.33, 8.78, 18.08], [1.33, 9.81, 18.86], [3.99, 1.01, 18.93], [3.99, 2.04, 19.72], [3.99, 9.33, 19.77], [1.33, 5.8, 19.88], [5.11, 2.57, 20.09], [2.87, 2.57, 20.09], [1.33, 6.89, 20.58], [3.99, 5.11, 20.63], [0.22, 7.43, 20.95], [2.44, 7.4, 20.99], [5.14, 10.65, 22.01], [2.9, 10.64, 22.12], [1.35, 2.11, 22.23], [4.03, 0.28, 22.4], [0.27, 4.73, 22.78], [2.49, 4.56, 22.99], [4.06, 1.4, 23.05], [1.3, 8.69, 23.17], [1.37, 5.15, 23.28], [1.38, 6.13, 24.12], [4.01, 8.09, 24.02], [3.93, 8.83, 25.06], [4.05, 5.59, 25.01], [1.6, 1.7, 25.0], [4.82, 9.67, 25.34], [2.84, 8.65, 25.8], [1.47, 2.89, 25.46], [4.25, 1.27, 25.73], [0.38, 3.5, 25.4], [2.52, 3.45, 26.03], [2.11, 1.07, 45.16], [0.59, 2.62, 45.02], [3.64, 4.97, 45.02], [4.78, 1.07, 43.56], [2.12, 3.79, 43.57], [3.44, 2.43, 42.17], [0.79, 5.16, 42.17], [2.12, 6.52, 40.8], [4.78, 3.79, 40.81], [0.79, 2.43, 39.44], [3.45, 5.15, 39.44], [4.78, 6.52, 38.07], [2.12, 3.79, 38.07], [3.45, 2.43, 36.7], [0.79, 5.15, 36.7], [2.12, 1.06, 35.33], [4.78, 3.79, 35.33], [0.79, 2.43, 33.96], [3.45, 5.15, 33.96], [4.77, 6.52, 32.57], [2.11, 3.8, 32.59], [3.42, 2.43, 31.24], [0.81, 5.18, 31.22], [2.1, 6.57, 29.8], [4.77, 3.81, 29.89], [0.61, 2.28, 28.51], [3.65, 5.36, 28.45], [2.15, 3.8, 27.97], [2.11, 6.52, 45.16], [0.59, 8.07, 45.02], [3.64, 10.43, 45.02], [4.78, 6.52, 43.56], [2.12, 9.24, 43.57], [3.44, 7.88, 42.17], [0.79, 10.61, 42.17], [2.12, 1.07, 40.8], [4.78, 9.24, 40.81], [0.79, 7.88, 39.44], [3.45, 10.6, 39.44], [4.78, 1.06, 38.07], [2.12, 9.24, 38.07], [3.45, 7.88, 36.7], [0.79, 10.6, 36.7], [2.12, 6.52, 35.33], [4.78, 9.24, 35.33], [0.79, 7.88, 33.96], [3.45, 10.6, 33.96], [4.77, 1.06, 32.58], [2.13, 9.23, 32.58], [3.46, 7.89, 31.2], [0.78, 10.57, 31.24], [2.09, 1.03, 29.89], [4.85, 9.2, 29.79], [0.65, 7.72, 28.29], [3.58, 10.74, 28.5], [2.32, 9.1, 27.63]], "relaxed_positions_A": [[5.11, 10.7, 6.69], [2.86, 10.71, 6.68], [1.32, 2.09, 7.04], [3.98, 0.34, 6.98], [0.21, 4.52, 7.49], [2.44, 4.51, 7.51], [3.98, 1.5, 7.59], [1.33, 8.83, 7.78], [1.33, 5.09, 7.77], [1.33, 6.25, 8.37], [3.99, 8.29, 8.63], [3.99, 9.29, 9.43], [3.99, 5.66, 9.39], [1.33, 2.11, 9.66], [5.1, 9.82, 9.81], [2.87, 9.82, 9.81], [1.33, 3.22, 10.34], [3.99, 1.45, 10.37], [0.21, 3.75, 10.69], [2.45, 3.74, 10.7], [5.11, 7.01, 11.71], [2.87, 7.01, 11.71], [1.33, 9.32, 12.03], [3.99, 7.54, 12.08], [0.21, 0.95, 12.58], [2.45, 0.95, 12.58], [3.99, 8.63, 12.79], [1.33, 5.1, 12.9], [1.33, 1.48, 12.95], [1.33, 2.51, 13.73], [3.99, 4.62, 13.8], [3.99, 5.65, 14.59], [3.99, 2.04, 14.64], [1.33, 9.41, 14.75], [5.11, 6.18, 14.96], [2.87, 6.18, 14.96], [1.33, 10.49, 15.45], [3.99, 8.71, 15.5], [0.21, 0.12, 15.83], [2.45, 0.12, 15.83], [5.11, 3.4, 16.84], [2.87, 3.4, 16.84], [1.33, 5.72, 17.16], [3.99, 3.93, 17.21], [0.21, 8.25, 17.71], [2.45, 8.25, 17.71], [3.99, 5.02, 17.92], [1.33, 1.49, 18.03], [1.33, 8.78, 18.08], [1.33, 9.81, 18.86], [3.99, 1.01, 18.93], [3.99, 2.04, 19.72], [3.99, 9.33, 19.77], [1.33, 5.8, 19.88], [5.11, 2.57, 20.09], [2.87, 2.57, 20.09], [1.33, 6.89, 20.58], [3.99, 5.11, 20.63], [0.22, 7.43, 20.94], [2.45, 7.4, 20.98], [5.14, 10.65, 21.98], [2.9, 10.65, 22.08], [1.35, 2.11, 22.27], [4.03, 0.29, 22.37], [0.29, 4.76, 22.73], [2.5, 4.57, 22.94], [4.06, 1.41, 23.02], [1.32, 8.69, 23.21], [1.39, 5.16, 23.24], [1.4, 6.13, 24.1], [4.03, 8.06, 23.95], [3.95, 8.82, 24.99], [4.07, 5.57, 25.01], [1.65, 1.61, 24.99], [4.87, 9.64, 25.27], [2.86, 8.68, 25.72], [1.51, 2.83, 25.38], [4.28, 1.23, 25.75], [0.42, 3.45, 25.24], [2.54, 3.42, 25.96], [2.11, 1.06, 45.13], [0.59, 2.61, 44.99], [3.64, 4.97, 44.99], [4.78, 1.06, 43.53], [2.12, 3.79, 43.54], [3.44, 2.42, 42.14], [0.79, 5.16, 42.14], [2.12, 6.51, 40.77], [4.78, 3.79, 40.78], [0.79, 2.42, 39.41], [3.45, 5.15, 39.41], [4.78, 6.51, 38.04], [2.12, 3.79, 38.04], [3.45, 2.42, 36.67], [0.79, 5.15, 36.67], [2.12, 1.06, 35.3], [4.78, 3.79, 35.3], [0.79, 2.42, 33.93], [3.45, 5.15, 33.93], [4.77, 6.52, 32.55], [2.11, 3.8, 32.57], [3.42, 2.43, 31.21], [0.8, 5.17, 31.18], [2.11, 6.55, 29.77], [4.77, 3.8, 29.86], [0.61, 2.27, 28.46], [3.65, 5.34, 28.4], [2.14, 3.8, 27.92], [2.11, 6.51, 45.13], [0.59, 8.07, 44.99], [3.64, 10.42, 44.99], [4.78, 6.52, 43.53], [2.12, 9.24, 43.54], [3.44, 7.88, 42.14], [0.79, 10.61, 42.14], [2.12, 1.06, 40.77], [4.78, 9.24, 40.78], [0.79, 7.88, 39.41], [3.45, 10.6, 39.41], [4.78, 1.06, 38.04], [2.12, 9.24, 38.04], [3.45, 7.88, 36.67], [0.79, 10.6, 36.67], [2.12, 6.51, 35.3], [4.78, 9.24, 35.3], [0.79, 7.88, 33.93], [3.45, 10.6, 33.93], [4.77, 1.06, 32.55], [2.13, 9.23, 32.56], [3.46, 7.89, 31.16], [0.77, 10.56, 31.2], [2.09, 1.03, 29.86], [4.85, 9.18, 29.76], [0.67, 7.71, 28.23], [3.58, 10.73, 28.47], [2.31, 9.11, 27.59]], "largest_force_eV_per_A": 0.058}, "notes_on_the_results": {"warnings": ["GaP's bare levels, and so the dipole, are those of its partly filled plane, and may be far from a real surface's. So may the line-up, where the crystals hardly bond.", "The joined cell has rearranged, moving an atom of O in BaCO₃ by 1.3 Å, and another search could end elsewhere."]}, "run_times": ["structure search with the learned potential PET-MAD and D3 (136 atoms): 354 s on 16 vCPUs (AMD EPYC).", "r²SCAN+rVV10 potentials and edges of a bulk crystal in our DFT code, 2 runs (2 to 20 atoms): 3 to 6 s each on 16 vCPUs (AMD EPYC).", "HSE06 band edges of a bulk crystal in our DFT code, 2 runs (2 to 20 atoms): 8 s each on 16 vCPUs (AMD EPYC, Intel Xeon).", "r²SCAN+rVV10 relaxation of a slab in our DFT code, 5 runs (56 to 136 atoms): 57 to 452 s each on 16 vCPUs (AMD EPYC).", "r²SCAN+rVV10 single point of a slab in our DFT code, 5 runs (56 to 136 atoms): 27 to 117 s each on 16 vCPUs (AMD EPYC)."]}